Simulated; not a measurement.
{"formula": "Zr5Ga3S", "space_group": "P6_3/mcm", "property": "plasma frequency and Fermi velocity", "method": {"name": "r²SCAN", "program": "The DFT code and BoltzTraP2 26.3.1", "known_error": "In our tests on 28 metals, its plasma frequencies missed the measured ones by 13% in the median and were mostly too high, most of all in the magnets Fe and FeSn, at 1.7 and 2.6 times the measured."}, "notes": ["BoltzTraP2 interpolated the bands from 144 irreducible k-points. The sums over the Fermi surface are at 300 K, without spin–orbit coupling. The plasma frequency is Drude's, unscreened. All electrons are taken to have one mean free path λ, which isn't calculated. Correlations that make electrons heavier are left out."], "values": {"plasma_frequency_eV": 2.29, "rms_fermi_velocity_1e5_m_per_s": 2.54, "resistivity_times_mean_free_path_1e-16_ohm_m2": 25.6, "lowest_plasma_frequency_eV": 2.11, "highest_plasma_frequency_eV": 2.63, "resistivity_times_mean_free_path_along_best_axis_1e-16_ohm_m2": 18.4, "resistivity_times_mean_free_path_along_worst_axis_1e-16_ohm_m2": 31.9}, "structure": {"cell": {"a": 8.189, "c": 5.969}, "sites": [["Zr", "4d", "1/3", "2/3", 0], ["Zr", "6g", 0.255, 0, 0.25], ["Ga", "6g", 0.6029, 0, 0.25], ["S", "2b", 0, 0, 0]], "relaxed_in": "r²SCAN", "starting_structure": "a guess, made by putting other elements into another crystal's structure, and relaxing or resizing it with learned potentials"}, "ground_state": {"method": "r²SCAN", "program": "dft", "energy_above_hull_meV_per_atom": 0, "magnetic_order": "none"}, "notes_on_the_results": {"notes": ["The plasma frequency is 2.11 eV in the ab plane and 2.63 along c, with a root mean square of 2.29. On their own k-mesh, these sums have 0.60 states per eV and atom at the Fermi level.", "The resistivity times λ is 31.9 × 10⁻¹⁶ Ω m² in the ab plane and 18.4 along c, with a harmonic mean of 25.6."]}, "run_times": {"this_property": ["r²SCAN single point with band energies, 5 runs (18 atoms, 175 k-points): from 11 s (bands at 35 k-points) to 41 s (bands at 320 k-points) on 16 vCPUs (AMD EPYC), summing to 2.1 min.", "BoltzTraP2, band interpolation and Boltzmann transport, 3 runs (18 atoms, 9 bands): from 3 s (35 irreducible k-points) to 4 s (144 irreducible k-points) on 4 vCPUs (AMD EPYC), summing to 10 s.", "Together these used 35 vCPU-minutes."]}}